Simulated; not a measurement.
{"subject": "Segregation of Cl to the Σ9 (221)[1-10] symmetric tilt boundary of Rh (fcc)", "series": ["Guests at the Σ9 (221)[1-10] symmetric tilt boundary of Rh (fcc), in which the guest changes", "Cl at the grain boundaries of Rh (fcc), in which the boundary changes", "Cl at the Σ9 (221)[1-10] symmetric tilt boundary of fcc metals, in which the host changes"], "method": "Plane-wave PAW r²SCAN, at a cutoff of 450 eV, with no spin–orbit coupling, zero-point energy or entropy. The periodic cell has 152 sites and one guest for every 0.87 nm² of the boundary, 9.7 Å from its images. Its size is fixed, and its second boundary, whose atoms are held, is 12.3 Å away. The learned potential PET-MAD proposed forms at the boundary from 56 starts. r²SCAN relaxed 7 of those forms, mostly the likeliest to be lowest. The perfect crystal, in a cell of 108 sites, was searched likewise. The starts had the guest both on sites and in holes, and an atom that it replaces goes to the perfect crystal. A guest beside a vacancy wasn't tried, and a large one may lie lower there. Relaxations ran to 0.015 eV/Å, looser than the program's default, on 4 k-points with a Gaussian smearing of 0.25 eV. Each energy is a single point on 28 k-points, at a smearing of 0.15 eV, with a search for lower electronic states, extrapolated to no smearing. In those the program solves a few k-points and interpolates to the rest, which isn't its default, and the search's trials take a coarser mesh. The other cells' meshes are about as dense. The other methods are such single points on r²SCAN's lowest structures, scaled to their own volume of Rh: PBEsol (390 eV, lengths × 0.9943) and RPBE (390 eV, lengths × 1.0142). Neighbours are an element's atoms up to 1.25 times as far as its nearest. A segregation energy is a form's energy less that of the guest's lowest form in the perfect crystal, so a negative one means that the boundary binds it. Whether the guest would dissolve or precipitate isn't tested.", "known_errors": "In our tests on 14 cases in metals, twice the area moved the lowest segregation energy by 0.04 eV on average (6% of the mean size, and at most 0.20 eV), and the change in the work of separation by 0.05 eV on average (5% of the mean size, and at most 0.39 eV). Harder searches on other potentials found a form over 0.05 eV lower, in the bulk or at the boundary, in none of 40 random cases, and on the faces in 1 of 40.", "lab_check": "This sort missed its lab check, of segregation energies in metals. Differences between guests' enthalpies in one metal were off by 0.43 eV, or 139% of their measured size. The median of three of our higher-energy boundaries stood for a polycrystal. Ours is the lowest site's energy at 0 K, while a measurement is made hot, and averages over many sites.", "clean_boundary": {"method": "r²SCAN", "crystal": "fcc", "sigma": 9, "disorientation_deg": 38.94, "energy_J_m2": 1.179, "excess_volume_A": 0.27, "work_of_separation_J_m2": 3.84, "roomiest_hole_radius_A": 2.08, "roomiest_hole_radius_in_the_bulk_A": 1.9, "repeat_in_coincidence_cells": 1, "found_by": "A search of 1,850 trials on interatomic potentials, ranked by the learned PET-MAD, varied the grains' slide, the boundary's number of atoms and its repeat, at the crystal's composition. r²SCAN relaxed the lowest candidates, and this is the lowest of those that ended soundly, or the simplest that ties with it."}, "in_the_perfect_crystal": [{"form": "in place of Rh", "r²SCAN": {"site_without_the_guest": {"neighbours": "12 Rh at a mean 2.69 Å", "Voronoi_volume_A3": 13.7}, "guest_off_that_site_A": 0.48, "guest_to_neighbours_A": {"Rh": [2.37, 2.37, 2.41, 2.74, 2.74, 2.78, 2.78, 2.82, 2.82]}, "guest_Voronoi_volume_A3": 14.3, "largest_move_of_the_host_A": 0.08, "guest_Bader_charge_e": -0.4}}], "at_the_boundary": [{"form": "in place of Rh, 0.5 Å from the plane (the roomiest site)", "such_places_per_nm2": 9.23, "r²SCAN": {"site_without_the_guest": {"neighbours": "10 Rh at a mean 2.66 Å", "Voronoi_volume_A3": 14.9}, "guest_off_that_site_A": 0.69, "guest_to_neighbours_A": {"Rh": [2.34, 2.38, 2.38, 2.67, 2.82, 2.85]}, "guest_Voronoi_volume_A3": 15.8, "largest_move_of_the_host_A": 0.08, "guest_Bader_charge_e": -0.41, "segregation_energy_eV": -1.24}}, {"form": "in place of Rh, 0.7 Å from the plane", "such_places_per_nm2": 9.23, "r²SCAN": {"site_without_the_guest": {"neighbours": "10 Rh at a mean 2.63 Å", "Voronoi_volume_A3": 14.1}, "guest_off_that_site_A": 0.62, "guest_to_neighbours_A": {"Rh": [2.28, 2.34, 2.34, 2.75, 2.79, 2.83]}, "guest_Voronoi_volume_A3": 15.2, "largest_move_of_the_host_A": 0.11, "guest_Bader_charge_e": -0.41, "segregation_energy_eV": -1.08}}, {"form": "in place of Rh, 1.1 Å from the plane", "such_places_per_nm2": 9.23, "r²SCAN": {"site_without_the_guest": {"neighbours": "12 Rh at a mean 2.74 Å", "Voronoi_volume_A3": 14.6}, "guest_off_that_site_A": 0.93, "guest_to_neighbours_A": {"Rh": [2.42, 2.42, 2.47, 2.47, 2.48, 2.92, 2.92, 2.98]}, "guest_Voronoi_volume_A3": 15.6, "largest_move_of_the_host_A": 0.09, "guest_Bader_charge_e": -0.42, "segregation_energy_eV": -0.99}}, {"form": "in place of Rh, 1.7 Å from the plane", "such_places_per_nm2": 9.23, "r²SCAN": {"site_without_the_guest": {"neighbours": "11 Rh at a mean 2.67 Å", "Voronoi_volume_A3": 14.4}, "guest_off_that_site_A": 0.74, "guest_to_neighbours_A": {"Rh": [2.4, 2.4, 2.43, 2.43, 2.88, 2.88]}, "guest_Voronoi_volume_A3": 15.4, "largest_move_of_the_host_A": 0.09, "guest_Bader_charge_e": -0.43, "segregation_energy_eV": -0.87}}, {"form": "interstitial, 0.5 Å from the plane", "such_places_per_nm2": 9.23, "r²SCAN": {"nearest_site_of_the_clean_cell_A": 2.03, "guest_to_neighbours_A": {"Rh": [2.24, 2.29, 2.3, 2.3, 2.34, 2.34, 2.76, 2.77]}, "guest_Voronoi_volume_A3": 11.8, "largest_move_of_the_host_A": 0.27, "guest_Bader_charge_e": -0.44, "segregation_energy_eV": -0.6}}, {"form": "interstitial, 0.8 Å from the plane", "such_places_per_nm2": 9.23, "r²SCAN": {"nearest_site_of_the_clean_cell_A": 1.85, "guest_to_neighbours_A": {"Rh": [2.18, 2.19, 2.23, 2.23, 2.23]}, "guest_Voronoi_volume_A3": 12.6, "largest_move_of_the_host_A": 0.4, "guest_Bader_charge_e": -0.39, "segregation_energy_eV": -0.19}}, {"form": "in place of Rh, 3.0 Å from the plane (the tightest site)", "such_places_per_nm2": 9.23, "r²SCAN": {"site_without_the_guest": {"neighbours": "12 Rh at a mean 2.68 Å", "Voronoi_volume_A3": 13.6}, "guest_off_that_site_A": 0.48, "guest_to_neighbours_A": {"Rh": [2.37, 2.41, 2.47, 2.47, 2.71, 2.78, 2.83, 2.88, 2.95]}, "guest_Voronoi_volume_A3": 14.1, "largest_move_of_the_host_A": 0.11, "guest_Bader_charge_e": -0.41, "segregation_energy_eV": -0.14}}], "lowest_form": {"segregation_energy_eV": {"r²SCAN": -1.24, "PBEsol": -1.22, "RPBE": -1.12}, "agreement": "The methods agree on the sign. In r²SCAN, PBEsol and RPBE the boundary binds the guest. They span 0.12 eV, or 10% of the largest."}, "cohesion": {"method": "The cell is parted at the weakest cut that was found for the clean boundary (others may be as weak) by 13 Å of vacuum, with a dipole correction, and relaxed. The change in the work of separation is the guest's energy on the faces less that in its lowest form at the boundary (Rice and Wang's measure), so a positive one strengthens it and a negative one embrittles it. This is ideal brittle parting, with no plasticity, and it matters only as far as the guest gathers there. r²SCAN relaxed 4 of the potential's forms on the faces.", "lab_check": "This sort passed its lab check, of the sign of a guest's effect on cohesion in metals. Most of those measurements are loose, and the size of the change is unchecked.", "doubts": ["Some of these results are doubtful; see the notes after them."], "with_the_guest_in_its_lowest_form_on_or_just_under_either_face": {"form": "added, 1.7 Å beyond the outermost plane of a face", "r²SCAN": {"guest_to_neighbours_A": {"Rh": [2.42, 2.42, 2.51]}, "largest_move_of_the_host_A": 0.08, "guest_Bader_charge_e": -0.45, "change_in_work_function_eV": 0.14, "segregation_energy_eV": -5.14}, "change_in_work_of_separation_eV_per_guest": {"r²SCAN": -3.9, "PBEsol": -3.85, "RPBE": -3.79}, "at_this_coverage": {"r²SCAN": {"J_m2": -0.72, "percent_of_the_clean_work": -18.8}}, "agreement": "The methods agree on the sign. In r²SCAN, PBEsol and RPBE it lowers the work of separation of the boundary. They span 0.11 eV, or 3% of the largest."}, "with_the_guest_left_where_that_cut_finds_it": {"form": "1.7 Å beyond the outermost plane of a face, with one Rh site left empty 2.6 Å away", "r²SCAN": {"site_without_the_guest": {"neighbours": "9 Rh at a mean 2.66 Å"}, "guest_off_that_site_A": 2.65, "guest_to_neighbours_A": {"Rh": [2.34, 2.34]}, "largest_move_of_the_host_A": 0.08, "guest_Bader_charge_e": -0.45, "change_in_work_function_eV": 0.28, "segregation_energy_eV": -4.21}, "change_in_work_of_separation_eV_per_guest": {"r²SCAN": -2.97, "PBEsol": -2.74, "RPBE": -3.02}, "at_this_coverage": {"r²SCAN": {"J_m2": -0.55, "percent_of_the_clean_work": -14.3}}, "agreement": "The methods agree on the sign. In r²SCAN, PBEsol and RPBE it lowers the work of this parting, which isn't the easiest. They span 0.28 eV, or 9% of the largest."}, "notes_on_the_results": {"doubts": ["In r²SCAN, on the faces, the cell without the guest is magnetic, which may be an artefact."]}}, "structure": {"about": "The lowest form at the boundary, relaxed in r²SCAN, in Å, from the guest outwards. The boundary is normal to z.", "cell": [[5.375, 8.062, 0.0], [-5.375, 8.062, 0.0], [0.0, 0.0, 24.61]], "atoms": "Cl 0.00 0.00 0.00; Rh 0.01 -2.12 0.98; Rh -1.37 1.94 -0.10; Rh 1.39 1.93 -0.10; Rh 0.00 1.48 2.22; Rh -2.73 -0.28 -0.67; Rh 2.75 -0.29 -0.67; Rh -1.34 1.04 -2.58; Rh 1.36 1.04 -2.58; Rh -1.35 -2.62 -1.23; Rh 1.37 -2.62 -1.22; Rh -1.35 -0.76 2.87; Rh 1.36 -0.76 2.87; Rh 0.01 -1.22 -3.12; Rh -2.68 -2.13 1.01; Rh 2.69 -2.13 1.01; Rh -2.69 1.44 2.16; Rh 2.70 1.44 2.16; Rh 0.01 3.27 -1.93; Rh -2.66 -1.22 -3.15; Rh 2.68 -1.22 -3.15; Rh -1.34 3.79 1.58; Rh 1.36 3.78 1.57; Rh -4.03 1.90 -0.09; Rh 4.04 1.90 -0.09; Rh 0.01 -3.00 3.48; Rh -2.68 3.28 -1.91; Rh 2.70 3.28 -1.91; Rh -1.33 -4.29 1.56; Rh 1.35 -4.29 1.56; Rh 0.01 0.59 4.73; Rh -4.02 1.03 -2.57; Rh 4.05 1.03 -2.57; Rh -4.02 -0.74 2.83; Rh 4.04 -0.74 2.83; Rh 0.01 2.38 -4.45; Rh -1.34 2.82 4.09; Rh 1.36 2.82 4.09; Rh 0.01 -4.78 -1.91; Rh -1.33 0.12 -5.06; Rh 1.35 0.12 -5.05; Rh -1.33 -3.44 -3.79; Rh 1.35 -3.44 -3.79; Rh -2.67 -3.00 3.48; Rh 2.69 -3.00 3.48; Rh -2.68 0.59 4.72; Rh 2.70 0.59 4.72; Rh -2.68 2.38 -4.46; Rh 2.70 2.38 -4.46; Rh -1.33 5.46 -1.22; Rh 1.35 5.46 -1.22; Rh -1.34 -1.65 5.39; Rh 1.35 -1.65 5.38; Rh 0.01 5.93 1.01; Rh 0.01 -2.10 -5.70; Rh -1.34 4.62 -3.79; Rh 1.36 4.62 -3.79; Rh 0.01 5.06 3.48; Rh -4.02 0.12 -5.06; Rh 4.04 0.12 -5.06; Rh -2.68 -2.10 -5.69; Rh 2.70 -2.10 -5.70; Rh -1.33 -5.24 4.08; Rh 1.35 -5.24 4.08; Rh -4.02 -1.65 5.37; Rh 4.04 -1.65 5.37; Rh 0.01 -6.62 2.14; Rh -1.34 1.94 6.63; Rh 1.35 1.94 6.63; Rh 0.01 1.48 -6.94; Rh 0.01 -3.91 5.99; Rh 0.01 -5.68 -4.45; Rh 0.01 -0.28 7.26; Rh 0.01 4.16 5.99; Rh -1.33 3.74 -6.33; Rh 1.35 3.74 -6.33; Rh 0.01 6.84 -3.15; Rh -2.68 1.48 -6.95; Rh 2.69 1.48 -6.95; Rh -2.68 -3.91 5.99; Rh 2.69 -3.91 5.99; Rh -2.68 -0.28 7.26; Rh 2.70 -0.28 7.26; Rh -1.34 -0.76 -7.60; Rh 1.35 -0.76 -7.60; Rh -1.34 -4.33 -6.32; Rh 1.36 -4.33 -6.32; Rh 0.01 7.81 -0.64; Rh -4.02 1.93 6.62; Rh 4.04 1.93 6.62; Rh 0.01 5.96 -5.69; Rh -1.33 -2.54 7.87; Rh 1.35 -2.54 7.87; Rh -4.02 -0.76 -7.60; Rh 4.04 -0.76 -7.60; Rh 0.01 -2.98 -8.22; Rh 0.01 -7.47 4.71; Rh 0.01 3.28 8.53; Rh -2.68 -2.98 -8.24; Rh 2.70 -2.98 -8.24; Rh -1.34 1.05 9.16; Rh 1.35 1.05 9.16; Rh -1.33 2.84 -8.83; Rh 1.35 2.84 -8.83; Rh 0.01 0.58 -9.48; Rh -2.68 3.28 8.53; Rh 2.70 3.28 8.53; Rh 0.01 -6.58 -6.94; Rh 0.01 5.08 -8.23; Rh -1.34 5.52 7.87; Rh 1.35 5.52 7.87; Rh 0.01 -4.78 8.53; Rh 0.01 -1.19 9.76; Rh -2.68 0.58 -9.48; Rh 2.70 0.58 -9.48; Rh -4.02 1.05 9.16; Rh 4.04 1.05 9.16; Rh -2.68 -1.19 9.76; Rh 2.70 -1.19 9.76; Rh -1.33 -5.23 -8.83; Rh 1.35 -5.23 -8.83; Rh -1.33 -1.60 -10.16; Rh 1.35 -1.60 -10.16; Rh 0.01 7.78 7.25; Rh -4.02 -1.60 -10.16; Rh 4.04 -1.60 -10.16; Rh -1.34 -3.45 10.41; Rh 1.35 -3.45 10.41; Rh 0.01 2.43 11.09; Rh 0.01 -3.93 -10.74; Rh -1.34 4.62 10.41; Rh 1.35 4.62 10.41; Rh 0.01 4.13 -10.74; Rh -1.33 1.97 -11.29; Rh 1.35 1.97 -11.29; Rh -2.68 2.43 11.09; Rh 2.70 2.43 11.09; Rh -1.33 0.10 11.67; Rh -2.68 -3.94 -10.74; Rh 1.35 0.10 11.67; Rh 2.70 -3.93 -10.74; Rh 0.01 6.87 9.76; Rh 0.01 -7.48 -9.48; Rh -4.02 1.97 -11.29; Rh 4.04 1.97 -11.29; Rh -4.02 0.10 11.67; Rh 4.04 0.10 11.67; Rh 0.01 -2.06 12.22; Rh 0.01 -5.63 11.09; Rh -2.68 -2.06 12.22; Rh 2.70 -2.06 12.22; Rh 0.01 6.00 12.22"}, "run_times": ["relaxations with the learned potential PET-MAD, which propose the guest's sites, 3 runs (108 to 152 atoms): 111 to 271 s each on 16 vCPUs (AMD EPYC, Intel Xeon).", "r²SCAN relaxation, 13 runs (108 to 153 atoms): 100 to 595 s each on 8 vCPUs (AMD EPYC, Intel Xeon).", "r²SCAN single point, with a search for lower electronic states, in the DFT code, 12 runs (108 to 153 atoms): 33 to 76 s each on one H200.", "r²SCAN single point, with a search for lower electronic states, in the DFT code (108 atoms): 35 s on one H100.", "PBEsol stresses of the perfect crystal, for its lattice, in the DFT code (1 atoms): 6 s on 16 vCPUs (AMD EPYC).", "PBEsol single point, with a search for lower electronic states, in the DFT code, 7 runs (108 to 153 atoms): 20 to 31 s each on one H200.", "RPBE stresses of the perfect crystal, for its lattice, in the DFT code (1 atoms): 5 s on 16 vCPUs (AMD EPYC).", "RPBE single point, with a search for lower electronic states, in the DFT code (108 atoms): 22 s on one H100.", "RPBE single point, with a search for lower electronic states, in the DFT code, 6 runs (108 to 153 atoms): 19 to 36 s each on one H200.", "r²SCAN single point, with a search for lower electronic states, in the DFT code (152 atoms): 1,480 s on 16 vCPUs (AMD EPYC).", "r²SCAN relaxation, 5 runs (152 to 153 atoms): 31 to 52 s each on one H200.", "r²SCAN relaxation, in which at least one calculation stopped for want of memory, 3 runs: 1,050 to 1,651 s each on 16 vCPUs (AMD EPYC, Intel Xeon).", "r²SCAN relaxation (153 atoms): 1,024 s on 16 vCPUs (AMD EPYC)."]}